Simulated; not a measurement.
{"formula": "TiNi15Si4", "space_group": "P4/mmm", "property": "Bader charges", "method": {"name": "r²SCAN, with Bader's analysis of the density", "program": "our DFT code", "known_error": "In our tests on over 100 crystals, our DFT code's and VASP's mean charges of an element differed by 0.01 e in the median, and by about 0.3 e at most, in perchlorates, where our DFT code's match a calculation with all the electrons."}, "notes": ["Sites are numbered by element in the order of the structure's list, and are given only where an element's atoms differ by 0.05 e or more.", "A Bader charge is not an oxidation state: in a salt it's usually smaller, and in an alloy it also counts how the atoms share the space.", "Our own script averages the atoms' charges, and gives any maximum of the density on a bond between two like atoms of a non-metal or metalloid to those atoms.", "Electrons between the atoms, as in an electride, count as an atom's unless the density has a maximum there."], "values": {"mean_charges_e": {"Ti": 1.45, "Ni": -0.21, "Si": 0.44}, "charges_of_unlike_sites_e": {"Ni1": -0.49, "Ni2": -0.16, "Ni3": -0.14, "Ni4": -0.14, "Ni5": -0.31, "Ni6": -0.16}, "mean_basin_volumes_Å3": {"Ti": 8.6, "Ni": 10.7, "Si": 10.8}}, "structure": {"cell": {"a": 3.492, "c": 17.375}, "sites": [["Ti", "1a", 0, 0, 0], ["Ni", "1c", 0.5, 0.5, 0], ["Ni", "2e", 0, 0.5, 0.5], ["Ni", "2h", 0.5, 0.5, 0.2038], ["Ni", "2h", 0.5, 0.5, 0.401], ["Ni", "4i", 0, 0.5, 0.105], ["Ni", "4i", 0, 0.5, 0.3021], ["Si", "2g", 0, 0, 0.2033], ["Si", "2g", 0, 0, 0.4013]], "relaxed_in": "r²SCAN", "starting_structure": "a guess, made by putting other elements into another crystal's structure, and relaxing or resizing it with learned potentials"}, "ground_state": {"method": "r²SCAN", "program": "our DFT code", "energy_above_hull_meV_per_atom": 5, "magnetic_order": "none"}, "run_times": {"this_property": ["Our DFT code, r²SCAN single point with Bader charges (20 atoms, 1,024 k-points): 24 s on 16 vCPUs (AMD EPYC)."]}}